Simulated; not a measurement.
{"material": "P-3m1 Ta₂C(0001) on P-3m1 La₂O₃(0001)", "family": "metals on semiconductors and insulators", "design": {"substrate": "La2O3", "film": "Ta2C", "fit": 1}, "method": "One abrupt interface between two stoichiometric slabs in vacuum, at 0 K, with the film strained to the substrate. Indices are on the axes of each space group's standard setting. Each crystal was relaxed beforehand in r²SCAN+rVV10 in VASP. The learned potential PET-MAD ranked its faces and endings, and with D3 chose the arrangement, and but for magnetic metals and some other magnets set the film's thinning and inner displacements and each slab's far face, which DFT holds as they are. r²SCAN+rVV10 in our DFT code (PAW, 480 eV, dipole correction) relaxed up to 6 Å on each side of the interface, and the same atoms of each slab alone, for up to three pairs of endings. The values are those of the pair with the highest work of separation less the cost of its two cuts, which is the potential's less what the bare slabs gain in DFT. Band edges are those of the unstrained bulk crystals in HSE06, plus any spin–orbit shift from r²SCAN in VASP, lined up by the atoms' potentials in each slab's middle, and followed to the interface along any field there.", "check_against_measurements": {"summary": "The barriers were compared with published measurements on 249 pairs, whatever face was measured and with a pair's two barriers related by its measured gap, and were 0.45 eV off for electrons and 0.53 for holes (root mean square), with the largest misses on wide gaps. Their differences between two substrates under one metal beat predicting none, though for electrons only narrowly without the gaps of over 5 eV, but those between two metals on one substrate didn't: they were 0.44 eV off against 0.38, though 70% of those measured at 0.2 eV or more had the right sign. The works were compared with those of 62 pairs, mostly from liquid drops on ceramics or glass and then raised by 28% (the median by which the solid metals' calculated surface energies exceed their liquids' measured surface tensions), and were 0.76 J/m² too high on average, most of all on nitrides, SiC and diamond, and their differences were worse than predicting none (1.04 against 0.54 J/m²). The dipole is unchecked. Where two metals' barriers were calculated to differ by 0.65 eV or more, the measured difference was typically a third of that, so a ranking of metals is the calculation's, and may not hold in real contacts. The 25 electron barriers that were calculated at 0.6 eV or less, with 1.5 eV or more for holes, were 0.5 eV too low on average. About a fifth of the library was added after this comparison: most of its magnets, ordered alloys and semimetals, every crystal of over 24 atoms, and those with Pr, Nd or a noble gas. Eleven electron barriers with those metals, seven of them Cr's, were then 0.77 eV off, or 0.43 without Cr on BN, which was 2.2 eV too low. Three more were stopped unfinished.", "properties": {"electron barrier": {"bar": "missed, with an error in a change of substrate of 0.63 eV, against a bar of 0.40 and 1.31 for predicting no change", "least_change_taken_as_resolved": "0.65 eV"}, "hole barrier": {"bar": "missed, with an error in a change of substrate of 0.80 eV, against a bar of 0.40 and 1.71 for predicting no change", "least_change_taken_as_resolved": "0.8 eV"}}, "failed": {"a barrier's change between two metals on one substrate": "an error of 0.44 eV, against a bar of 0.40 and 0.38 for predicting no change", "work of separation": "an error in a change of 1.04 J/m², against a bar of 0.45 and 0.54 for predicting no change"}}, "known_limit": "Against measurements of liquid metals on crystals with a gap, this method's works of separation did worse than predicting no change. They are those of ideal, clean faces, and can be many times the measured ones, above all on diamond, SiC and nitrides.", "warnings": ["Nothing tests how far the two crystals would react in time, or whether this interface could be grown. Other faces, endings or oxygen contents can give very different values."], "substrate": {"formula": "La2O3", "space_group": "P-3m1", "lattice_lengths_A": [3.924, 3.924, 6.077], "face": "(0001)", "cells_in_the_ending": 1, "outer_planes_before_relaxing": "O, La at 0.7 Å, O at 2.1 Å", "on_the_relaxed_bare_face": "each element's outermost atom lies at a depth of 0.0 Å for O and 0.6 Å for La", "hse06_gap_eV": 5.27, "r2scan_rvv10_gap_without_spin_orbit_coupling_eV": 4.18, "spin_orbit_coupling_included": true, "bare_ionisation_energy_eV": 6.37, "bare_electron_affinity_eV": 1.09}, "film": {"formula": "Ta2C", "space_group": "P-3m1", "lattice_lengths_A": [3.103, 3.103, 4.935], "face": "(0001)", "cells_in_the_ending": 1, "outer_planes_before_relaxing": "Ta, C at 1.3 Å, Ta at 2.5 Å", "on_the_relaxed_bare_face": "each element's outermost atom lies at a depth of 0.0 Å for Ta and 1.3 Å for C", "note": "The lattice lengths are the unstrained crystal's, and the bare levels the strained film's.", "bare_work_function_eV": 5.1}, "fit": "7 cells of Ta₂C(0001) on 4 of La₂O₃(0001), with [1-540] along [11-20], in 53.3 Å² and 123 atoms; the film is strained by −4.4% and −4.4% in the plane and +3.2% along its normal", "values": {"electron_barrier_eV": 0.73, "hole_barrier_eV": 4.54, "work_of_separation_J_per_m2": 1.88, "shortest_distance_across_A": 2.2, "interface_dipole_eV": 3.28}, "standard_errors": {}, "definitions": {"electron_barrier_eV": "The substrate's conduction edge less the Fermi level.", "hole_barrier_eV": "The Fermi level less the substrate's valence edge.", "work_of_separation_J_per_m2": "The energy to part the interface into two relaxed slabs, with the film still strained.", "shortest_distance_across_A": "The shortest distance between an atom of the substrate and one of the film.", "interface_dipole_eV": "How far joining raises the film's levels against the substrate's, from where a common vacuum level puts them."}, "search": ["the learned potential PET-MAD, with D3's dispersion, relaxed 32 placings, and has a work of separation of 2.56 J/m² for this one", "La₂O₃ ends, before relaxing and in one cell of its face, in O, La at 0.7 Å, O at 2.1 Å", "Ta₂C ends, before relaxing and in one cell of its face, in Ta, C at 1.3 Å, Ta at 2.5 Å"], "other_endings": [], "bonding": "shortest distance across 2.20 Å (Ta–O, the film's atom first); contacts within 1.17 times their covalent radii and 0.7 Å of both atoms' shortest: Ta–O 18.7 per nm² at 2.20–2.43 Å", "structure": {"cell_A": [[7.848, 0.0, 0.0], [-3.924, 6.797, 0.0], [0.0, 0.0, 44.8]], "symbols": "O La O La O O La O La O O La O La O O La O La O O La O La O O La O La O O La O La O O La O La O O La O La O O La O La O O La O La O O La O La O Ta C Ta Ta C Ta Ta C Ta Ta C Ta Ta C Ta Ta C Ta Ta C Ta Ta C Ta Ta C Ta Ta C Ta Ta C Ta Ta C Ta Ta C Ta Ta C Ta Ta C Ta Ta C Ta Ta C Ta Ta C Ta Ta C Ta Ta C Ta Ta C Ta", "substrate_atoms": 60, "positions_from_the_learned_potential_A": [[-0.0, 2.26, 6.67], [1.96, 1.13, 7.3], [0.0, 0.01, 8.83], [-0.0, 2.26, 10.33], [1.96, 1.13, 11.0], [-0.0, 2.27, 12.77], [1.96, 1.13, 13.42], [0.0, 0.0, 14.91], [-0.0, 2.27, 16.41], [1.96, 1.13, 17.06], [-0.0, 2.27, 18.89], [1.95, 1.13, 19.45], [3.93, 6.79, 21.22], [-0.01, 2.3, 22.47], [2.71, 0.95, 23.91], [-1.96, 5.66, 6.67], [-0.0, 4.53, 7.3], [-1.96, 3.4, 8.83], [-1.96, 5.66, 10.33], [0.0, 4.53, 11.0], [-1.96, 5.66, 12.77], [-0.0, 4.53, 13.42], [-1.96, 3.4, 14.91], [-1.96, 5.66, 16.41], [-0.0, 4.53, 17.06], [-1.96, 5.66, 18.89], [0.0, 4.53, 19.48], [5.82, 3.4, 21.14], [-1.93, 5.63, 22.47], [0.01, 4.52, 23.08], [3.92, 2.26, 6.67], [5.88, 1.13, 7.3], [3.93, 0.01, 8.83], [3.92, 2.26, 10.33], [5.89, 1.13, 11.0], [3.92, 2.27, 12.77], [5.89, 1.13, 13.42], [3.92, -0.0, 14.91], [3.92, 2.27, 16.41], [5.89, 1.13, 17.06], [3.93, 2.26, 18.91], [5.89, 1.12, 19.46], [3.97, 0.05, 21.13], [3.92, 2.25, 22.3], [5.67, 1.85, 23.91], [1.96, 5.66, 6.67], [3.92, 4.53, 7.3], [1.96, 3.4, 8.83], [1.96, 5.66, 10.33], [3.93, 4.53, 11.0], [1.96, 5.66, 12.77], [3.92, 4.53, 13.42], [1.96, 3.4, 14.91], [1.96, 5.66, 16.41], [3.92, 4.53, 17.06], [1.96, 5.66, 18.89], [3.92, 4.54, 19.46], [2.0, 3.34, 21.13], [1.93, 5.64, 22.47], [3.41, 3.97, 23.91], [4.49, 5.18, 38.13], [-1.68, 4.85, 36.82], [5.05, 3.56, 35.51], [4.49, 5.17, 33.03], [-1.68, 4.85, 31.73], [5.05, 3.56, 30.43], [4.49, 5.16, 27.98], [-1.67, 4.85, 26.64], [5.05, 3.57, 25.33], [6.17, 0.32, 38.13], [-3.92, 6.8, 36.82], [2.81, 5.5, 35.51], [6.17, 0.32, 33.03], [-3.92, 6.79, 31.73], [2.81, 5.5, 30.43], [6.16, 0.31, 27.98], [3.93, 6.79, 26.69], [2.86, 5.46, 25.41], [1.69, 4.21, 38.13], [3.37, 3.88, 36.82], [2.25, 2.59, 35.51], [1.69, 4.2, 33.03], [3.37, 3.88, 31.73], [2.24, 2.59, 30.43], [1.68, 4.2, 27.95], [3.37, 3.85, 26.67], [2.23, 2.57, 25.33], [3.93, 2.26, 38.13], [5.61, 1.94, 36.82], [4.49, 0.65, 35.51], [3.93, 2.26, 33.03], [5.61, 1.94, 31.73], [4.49, 0.64, 30.43], [3.93, 2.25, 27.99], [5.59, 1.94, 26.67], [4.5, 0.63, 25.33], [-0.56, 6.15, 38.13], [1.13, 5.83, 36.82], [0.0, 4.53, 35.51], [-0.56, 6.15, 33.03], [1.12, 5.82, 31.73], [0.0, 4.53, 30.43], [-0.55, 6.13, 27.95], [1.13, 5.81, 26.64], [0.0, 4.52, 25.23], [-1.12, 3.24, 38.13], [0.56, 2.91, 36.82], [-0.56, 1.62, 35.51], [-1.12, 3.23, 33.03], [0.56, 2.91, 31.73], [-0.56, 1.61, 30.43], [-1.11, 3.24, 27.95], [0.55, 2.9, 26.64], [-0.61, 1.58, 25.4], [1.12, 1.29, 38.13], [2.81, 0.97, 36.82], [-2.24, 6.47, 35.51], [1.13, 1.29, 33.03], [2.81, 0.97, 31.73], [-2.24, 6.47, 30.43], [1.13, 1.29, 27.98], [2.82, 0.97, 26.67], [-2.23, 6.52, 25.4]], "relaxed_positions_A": [[-0.0, 2.26, 6.67], [1.96, 1.13, 7.3], [0.0, 0.01, 8.83], [-0.0, 2.26, 10.33], [1.96, 1.13, 11.0], [0.0, 2.27, 12.77], [1.96, 1.13, 13.42], [0.0, 0.0, 14.91], [0.0, 2.27, 16.41], [1.96, 1.13, 17.06], [-0.0, 2.28, 18.85], [1.95, 1.13, 19.5], [3.93, 6.79, 21.06], [0.01, 2.28, 22.5], [2.6, 0.98, 23.87], [-1.96, 5.66, 6.67], [-0.0, 4.53, 7.3], [-1.96, 3.4, 8.83], [-1.96, 5.66, 10.33], [0.0, 4.53, 11.0], [-1.96, 5.66, 12.77], [0.0, 4.53, 13.42], [-1.96, 3.4, 14.91], [-1.96, 5.66, 16.41], [0.0, 4.53, 17.06], [-1.95, 5.65, 18.85], [0.0, 4.53, 19.54], [5.79, 3.39, 21.07], [-1.94, 5.64, 22.5], [0.0, 4.53, 22.96], [3.92, 2.26, 6.67], [5.88, 1.13, 7.3], [3.93, 0.01, 8.83], [3.92, 2.26, 10.33], [5.89, 1.13, 11.0], [3.92, 2.27, 12.77], [5.89, 1.13, 13.42], [3.92, 0.0, 14.91], [3.92, 2.27, 16.41], [5.89, 1.13, 17.06], [3.92, 2.26, 18.86], [5.9, 1.12, 19.5], [3.97, 0.08, 21.06], [3.93, 2.26, 22.33], [5.7, 1.76, 23.87], [1.96, 5.66, 6.67], [3.92, 4.53, 7.3], [1.96, 3.4, 8.83], [1.96, 5.66, 10.33], [3.93, 4.53, 11.0], [1.96, 5.66, 12.77], [3.92, 4.53, 13.42], [1.96, 3.4, 14.91], [1.96, 5.66, 16.41], [3.92, 4.53, 17.06], [1.95, 5.65, 18.85], [3.93, 4.54, 19.5], [2.01, 3.31, 21.06], [1.94, 5.65, 22.5], [3.48, 4.05, 23.87], [4.49, 5.18, 38.14], [-1.68, 4.85, 36.83], [5.05, 3.56, 35.51], [4.49, 5.17, 33.04], [-1.68, 4.85, 31.74], [5.05, 3.55, 30.44], [4.49, 5.17, 27.98], [-1.67, 4.85, 26.66], [5.06, 3.56, 25.34], [6.17, 0.32, 38.14], [-3.92, 6.8, 36.83], [2.81, 5.5, 35.51], [6.17, 0.32, 33.04], [-3.92, 6.79, 31.74], [2.81, 5.5, 30.44], [6.16, 0.32, 27.99], [3.93, 6.79, 26.72], [2.86, 5.46, 25.44], [1.69, 4.21, 38.14], [3.37, 3.88, 36.83], [2.25, 2.59, 35.51], [1.69, 4.2, 33.04], [3.37, 3.88, 31.74], [2.25, 2.58, 30.44], [1.68, 4.2, 27.96], [3.38, 3.85, 26.68], [2.23, 2.59, 25.35], [3.93, 2.26, 38.14], [5.61, 1.94, 36.83], [4.49, 0.65, 35.51], [3.93, 2.26, 33.04], [5.61, 1.94, 31.74], [4.49, 0.64, 30.44], [3.93, 2.26, 27.98], [5.58, 1.94, 26.69], [4.49, 0.63, 25.35], [-0.56, 6.15, 38.14], [1.13, 5.82, 36.83], [0.01, 4.53, 35.51], [-0.55, 6.14, 33.04], [1.13, 5.82, 31.74], [0.0, 4.53, 30.44], [-0.56, 6.13, 27.96], [1.12, 5.81, 26.66], [0.0, 4.52, 25.27], [-1.12, 3.23, 38.14], [0.57, 2.91, 36.83], [-0.56, 1.62, 35.51], [-1.12, 3.23, 33.04], [0.57, 2.91, 31.74], [-0.56, 1.61, 30.44], [-1.11, 3.24, 27.96], [0.55, 2.92, 26.66], [-0.62, 1.59, 25.44], [1.13, 1.29, 38.14], [2.81, 0.97, 36.83], [-2.24, 6.47, 35.51], [1.13, 1.29, 33.04], [2.81, 0.97, 31.74], [-2.24, 6.47, 30.44], [1.13, 1.29, 27.99], [2.83, 0.99, 26.69], [-2.23, 6.53, 25.44]], "largest_force_eV_per_A": 0.054}, "run_times": ["structure search with the learned potential PET-MAD and D3 (123 atoms): 190 s on 16 vCPUs (AMD EPYC).", "r²SCAN+rVV10 potentials and edges of a bulk crystal in our DFT code (5 atoms): 6 s on 16 vCPUs (AMD EPYC).", "HSE06 band edges of a bulk crystal in our DFT code (5 atoms): 7 s on 16 vCPUs (AMD EPYC).", "r²SCAN+rVV10 relaxation of a slab in our DFT code, 3 runs (60 to 123 atoms): 39 to 715 s each on 16 vCPUs (AMD EPYC, Intel Xeon).", "r²SCAN+rVV10 single point of a slab in our DFT code (123 atoms): 294 s on 60 vCPUs (AMD EPYC).", "r²SCAN+rVV10 single point of a slab in our DFT code, 2 runs (60 to 63 atoms): 40 to 102 s each on 16 vCPUs (AMD EPYC, Intel Xeon)."]}